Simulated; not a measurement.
{"series": "Wet etching by water, helped by H₃PO₄, with 3 further water molecules: SiF₃ bound to N", "what_changes": "the group that leaves", "about": "These values are gathered from the members' own records, and the series may have further members that aren't given here. A pair of members is compared in the methods that have both. The methods disagree on it if two put it in opposite orders, each by more than any stated margin, and it's otherwise too close to tell if one is within that margin. Signs are counted likewise. A percentage is null where the mean size is within the margin. Agreement between methods doesn't show that they're right.", "quantities": [{"quantity": "the free-energy barrier at 25 °C, in kJ/mol, as the largest rise from the separate reactants, their complex or an intermediate", "methods_and_checks": ["Each cluster is a free molecule, whose name gives the bond that breaks after a dash, or as atoms 1 and 2 of its SMILES, and one step's rate isn't a film's etch rate. The functionals' values are def2-TZVPD single points by PySCF 2.15.1, in SMD water unless another continuum is named, on B3LYP-D4's structures, which a learned potential proposed, and with B3LYP-D4's vibrations. Any CCSD(T) is Psi4 1.11's DLPNO, with MP2's correction to the basis limit and ωB97M-V's solvation. The separate reactants are the cluster alone, and the etchant with its waters, each at 1 mol/L but for water, which is pure. Every method's barrier is along the path whose top is the lowest found by ωB97M-V, though it may start from a minimum beside that path, and every method's highest free energy is on that same path, which needn't be the lowest by the other methods. These calculations missed their check against measurements. ωB97M-V's barriers are 13 kJ/mol (17%) off on average for molecules in water, and order 49 of 53 clearly different pairs rightly, but its differences are about as far off as the measured ones are large. Against films' etch rates it's 27 kJ/mol (30%) off for Si, Ge and their compounds, and 44 (54%) too low for metals' oxides. It orders only 24 of 35 clear pairs of films rightly, and wrongly makes nitride faster than silica in dilute HF, and Ge slower than Si in H₂O₂.", "Water's own path also runs in such a bath, so a barrier above water's doesn't mean that this etchant slows the step."], "members": [{"member": "SiF₃–NH₂", "note": "Associative.", "ωB97M-V": 66.3, "PBE0-D3(BJ)": 62.2, "r²SCAN-D4": 61.9, "LC-ωPBE-D3(BJ)": 75.2, "ωB97M-V in C-PCM": 64.3}, {"member": "SiF₃–N(SiH₃)₂", "note": "Associative. Its record lists a doubt.", "ωB97M-V": 40.0, "r²SCAN-D4": 36.5, "LC-ωPBE-D3(BJ)": 38.3, "ωB97M-V in C-PCM": 45.3}, {"member": "SiF₃–NHSi(NH₂)₃", "note": "Associative.", "ωB97M-V": 20.9, "PBE0-D3(BJ)": 20.2, "r²SCAN-D4": 16.9, "LC-ωPBE-D3(BJ)": 26.2, "ωB97M-V in C-PCM": 28.0}, {"member": "SiF₃–NHSi(CH₃)₃", "note": "Associative.", "ωB97M-V": 60.3, "PBE0-D3(BJ)": 56.6, "r²SCAN-D4": 53.5, "LC-ωPBE-D3(BJ)": 65.4, "ωB97M-V in C-PCM": 67.1}, {"member": "SiF₃–NHCH₃", "note": "Associative.", "ωB97M-V": 61.8, "PBE0-D3(BJ)": 54.4, "r²SCAN-D4": 54.3, "LC-ωPBE-D3(BJ)": 67.2, "ωB97M-V in C-PCM": 50.5}, {"member": "SiF₃–N(CH₃)₂", "note": "Associative. Its record lists a doubt.", "ωB97M-V": 62.3, "PBE0-D3(BJ)": 58.8, "r²SCAN-D4": 59.2, "LC-ωPBE-D3(BJ)": 66.3, "ωB97M-V in C-PCM": 63.6}, {"member": "SiF₃–N(CH₃)SiH₃", "note": "Associative.", "ωB97M-V": 48.3, "PBE0-D3(BJ)": 48.5, "r²SCAN-D4": 47.1, "LC-ωPBE-D3(BJ)": 54.2, "ωB97M-V in C-PCM": 49.1}, {"member": "SiF₃–NHBH₂", "note": "Associative.", "ωB97M-V": 68.4, "PBE0-D3(BJ)": 59.0, "r²SCAN-D4": 52.2, "LC-ωPBE-D3(BJ)": 58.9, "ωB97M-V in C-PCM": 79.5}]}, {"quantity": "the path's highest free energy above the separate reactants at 25 °C, in kJ/mol", "methods_and_checks": ["Each cluster is a free molecule, whose name gives the bond that breaks after a dash, or as atoms 1 and 2 of its SMILES, and one step's rate isn't a film's etch rate. The functionals' values are def2-TZVPD single points by PySCF 2.15.1, in SMD water unless another continuum is named, on B3LYP-D4's structures, which a learned potential proposed, and with B3LYP-D4's vibrations. Any CCSD(T) is Psi4 1.11's DLPNO, with MP2's correction to the basis limit and ωB97M-V's solvation. The separate reactants are the cluster alone, and the etchant with its waters, each at 1 mol/L but for water, which is pure. Every method's barrier is along the path whose top is the lowest found by ωB97M-V, though it may start from a minimum beside that path, and every method's highest free energy is on that same path, which needn't be the lowest by the other methods. These calculations missed their check against measurements. ωB97M-V's barriers are 13 kJ/mol (17%) off on average for molecules in water, and order 49 of 53 clearly different pairs rightly, but its differences are about as far off as the measured ones are large. Against films' etch rates it's 27 kJ/mol (30%) off for Si, Ge and their compounds, and 44 (54%) too low for metals' oxides. It orders only 24 of 35 clear pairs of films rightly, and wrongly makes nitride faster than silica in dilute HF, and Ge slower than Si in H₂O₂.", "Water's own path also runs in such a bath, so a barrier above water's doesn't mean that this etchant slows the step."], "members": [{"member": "SiF₃–NH₂", "ωB97M-V": 35.4, "PBE0-D3(BJ)": 29.7, "r²SCAN-D4": 28.1, "LC-ωPBE-D3(BJ)": 36.5, "ωB97M-V in C-PCM": 38.1}, {"member": "SiF₃–N(SiH₃)₂", "ωB97M-V": 40.0, "r²SCAN-D4": 36.5, "LC-ωPBE-D3(BJ)": 37.8, "ωB97M-V in C-PCM": 45.3}, {"member": "SiF₃–NHSi(NH₂)₃", "ωB97M-V": 11.1, "PBE0-D3(BJ)": 2.4, "r²SCAN-D4": 2.3, "LC-ωPBE-D3(BJ)": 6.0, "ωB97M-V in C-PCM": 17.6}, {"member": "SiF₃–NHSi(CH₃)₃", "ωB97M-V": 33.8, "PBE0-D3(BJ)": 35.8, "r²SCAN-D4": 32.1, "LC-ωPBE-D3(BJ)": 35.5, "ωB97M-V in C-PCM": 43.0}, {"member": "SiF₃–NHCH₃", "ωB97M-V": 29.7, "PBE0-D3(BJ)": 24.5, "r²SCAN-D4": 22.8, "LC-ωPBE-D3(BJ)": 30.0, "ωB97M-V in C-PCM": 32.7}, {"member": "SiF₃–N(CH₃)₂", "ωB97M-V": 33.1, "PBE0-D3(BJ)": 29.4, "r²SCAN-D4": 17.7, "LC-ωPBE-D3(BJ)": 31.6, "ωB97M-V in C-PCM": 37.5}, {"member": "SiF₃–N(CH₃)SiH₃", "ωB97M-V": 34.3, "PBE0-D3(BJ)": 35.9, "r²SCAN-D4": 30.6, "LC-ωPBE-D3(BJ)": 32.9, "ωB97M-V in C-PCM": 46.2}, {"member": "SiF₃–NHBH₂", "ωB97M-V": 68.4, "PBE0-D3(BJ)": 59.0, "r²SCAN-D4": 52.2, "LC-ωPBE-D3(BJ)": 58.9, "ωB97M-V in C-PCM": 79.5}]}]}